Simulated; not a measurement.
{"reaction": "Ru(chd)(CO)2 + HBr → RuH(chd)Br(CO)2", "what": "Oxidative addition in the gas: the metal inserts into the Br–H bond of HBr.", "abbreviations": {"chd": "1,3-cyclohexadiene, C6H8"}, "about": "One reaction of two uncharged molecules in the gas. The first is a precursor for atomic layer or chemical vapour deposition, a fragment of one or the product of its earlier exchanges, and the other a co-reactant, etchant, by-product or radical that it may meet. Such reactions run where doses overlap, and are only analogues of those on a surface. The reaction was listed by rule, so the same pair may react faster in another way, and its molecules may never have been made. Each is taken as a monomer, though some, such as BH3 and many of Al's, dimerise. Formulas show which atoms are joined, and no multiple bonds.", "method": {"program": "PySCF 2.15.1, in Gaussian basis sets with density fitting. Elements beyond Kr have scalar-relativistic core potentials, and lighter ones no relativity.", "search": "The learned potential OrbMol-v2 searched each molecule's shapes, conformers and spins. It sought the path from random guesses with the bonds half made, and by drawing the free molecules together, and followed each saddle down on both sides. Isomers of one complex are taken to interconvert freely.", "structures": "The lowest few forms of each molecule and the lowest path's saddles were relaxed in ωB97X-D3(BJ), in def2-TZVP with def2-SVP on C and H. So were that path's intermediates, and the reactants' complex and the deepest one where the potential binds them by over 34 kJ/mol, in one whole spin. That functional also gave the harmonic vibrations (by finite differences), the dipoles, the Mayer bond orders and the Hirshfeld charges, whose free atoms are spherical, spin-restricted Hartree–Fock ones.", "energies": "Single points on those structures in def2-TZVPD, with no counterpoise correction. ωB97M-V is the main method, and each molecule has the spin that is lowest in it. Open shells are unrestricted, and so is a singlet saddle, pair's complex or molecule with a partly filled d shell, where ωB97X-D3(BJ) finds that lower. Those states were tested for stability only in that functional, from which the others start. The d⁰ molecules of Cr, Ru and Os were tested too, unless a doubt says otherwise, but are taken as open shells only where all four functionals prefer that by 8 kJ/mol or more, since exact exchange favours it. Other singlet molecules are restricted and untested. r²SCAN has no exact exchange, and usually puts barriers too low. Spin–orbit coupling is left out, but for the levels of free O, OH and halogen atoms, which are from separate first-order PBE0 runs in our DFT code.", "thermal_terms": "Ideal gases at 1 bar, of rigid rotors with unscaled harmonic vibrations, each in one conformer. The entropy of modes under about 100 cm⁻¹ is damped by Grimme's formula. All the methods share these terms.", "rates": "Transition-state theory from the free reactants over each saddle, with Eckart's tunnelling. That is in series with their meeting, as hard spheres 5 Å across, and with the products' parting, by detailed balance with such a meeting (or for a single product, with its falling apart at kT/h). They're forward rates, in the limit of high pressure, with any complex in a steady state. An error of 10 kJ/mol changes one eightfold at 300 °C. The shared entropies' error can be tenfold too, and isn't in the spread."}, "known_errors": ["Against measurements on small molecules, ωB97M-V missed three of our five marks. Its reaction enthalpies are off by 7 kJ/mol on average (8%) in 27 cases with no transition metal, which passed, and by 20 (24%) in 14 with one, which missed. Its 16 rates of abstraction are off threefold on average, which passed. Its 12 other rates are off twentyfold, and their changes between like cases by 106%, which missed. The worst are its only two of transition metals: Ti(NMe2)4 with NH3 is ten million times too slow, for no known reason, and Fe(CO)4 with H2, which changes spin, 20,000 times too fast. Its 20 activation energies are off by 7 kJ/mol (42%), which missed. In that order CCSD(T), which lacks that Ti case, is off by 6%, 16%, elevenfold, eightfold and 21%. Four more cases have no calculated rate. Nearly all the rates are of silanes and germanes, and none is of Mo, W, Ru, Rh or Ir, nor of an exchange between centres, a silylation, an addition to an oxo or a transfer of O.", "In 47 random cases with a rate, most of them small, a separate search from other random starts gave one over ten times higher in 1 (2%), by 300,000 times, and over ten times lower in 2.", "DFT refines only the potential's lowest saddle for a stage, unless that fails. "], "molecules": {"Ru(chd)(CO)2": {"spin": "singlet", "charges_e": ["Ru +0.30"], "dipole_D": 2.56, "symmetry_number": 1}, "HBr": {"spin": "singlet", "reacting_bonds": ["Br–H 1.42 Å, order 0.99"], "charges_e": ["Br -0.10"], "dipole_D": 0.95, "symmetry_number": 1}, "RuH(chd)Br(CO)2": {"spin": "singlet", "reacting_bonds": ["Ru–Br 2.58 Å, order 0.80", "Ru–H 1.58 Å, order 0.79"], "charges_e": ["Ru +0.30"], "dipole_D": 5.53, "symmetry_number": 1}}, "the_parted_bond_in_the_product": "Br–H 4.06 Å, order 0.02", "reaction_enthalpy_at_298_K_kJ_mol": {"ωB97M-V": -132.4, "PW6B95-D3(BJ)": -120.9, "PBE0-D3(BJ)": -121.7, "r²SCAN-D4": -122.5, "range": "11.5 kJ/mol, 9% of their mean size", "signs": "agree"}, "of_which_zero_point_kJ_mol": 11.2, "reaction_entropy_at_298_K_J_mol_K": -159.5, "ωB97M-V_reaction_free_energy_at_1_bar_kJ_mol": {"100 °C": -72.7, "200 °C": -56.4, "300 °C": -40.2, "400 °C": -24.0}, "paths": [{"whole_spin": "singlet", "tries": 88, "path": "The lowest found. A lower one may exist.", "stages": [{"no_barrier": "On the potential the free reactants can fall together into the product with no barrier. ωB97X-D3(BJ) single points at 22 places on that approach, from +4 to -114 kJ/mol over those molecules in their lowest spins, show none over 4 kJ/mol, though one between two of them wouldn't show, and that functional and basis tend to bind more than ωB97M-V does."}], "lowest_complexes_found": [{"what": "the reactants' complex", "enthalpy_over_the_free_reactants_at_298_K_kJ_mol": {"ωB97M-V": -50.0, "PW6B95-D3(BJ)": -42.7, "PBE0-D3(BJ)": -49.0, "r²SCAN-D4": -46.2, "range": "7.3 kJ/mol, 16% of their mean size", "signs": "agree"}, "entropy_at_298_K_J_mol_K": -136.1, "parting": ["Br–H 1.43 Å, order 0.95"], "forming": ["Ru–Br 2.62 Å, order 0.40", "Ru–H 3.30 Å, order 0.00"], "charge_on_the_first_reactants_atoms_e": -0.17}]}], "rates": {"no_saddle": "The methods enter only by the reaction's free energy, so their agreement says nothing of the rate's error.", "°C": [100, 200, 300, 400], "log10_rate_constant_cm3_per_molecule_and_s": {"hard spheres": [-9.5, -9.5, -9.5, -9.4]}, "ωB97M-V_log10_chance_per_collision": [0.0, 0.0, 0.0, 0.0], "ωB97M-V_limited_at_300_°C_by": "the reactants' meeting, so this is only a ceiling, and the need to line up can make the real rate far lower"}, "doubts": ["A single product has to lose its energy in collisions, so at a reactor's low pressure the rate can be far lower, or the product may fall apart in another way.", "Some of these results are doubtful; see the notes after them."], "notes_on_the_results": {"doubts": ["The product's values are for its lowest isomer, whose new ligands are 154° apart. The path may end in a higher isomer that has them side by side, and no way between the two was sought."]}, "run_times": ["search over shapes, conformers and spins, with the learned potential OrbMol-v2, 3 runs (2 to 21 atoms): 14 to 159 s each on 4 vCPUs (AMD EPYC).", "ωB97X-D3(BJ) relaxations and vibrations, and single points in four functionals, in PySCF (19 atoms): 1,998 s on 8 vCPUs (AMD EPYC).", "ωB97X-D3(BJ) relaxations and vibrations, and single points in four functionals, in PySCF (2 atoms): 10 s on 4 vCPUs (AMD EPYC).", "ωB97X-D3(BJ) relaxations and vibrations, and single points in four functionals, in PySCF (21 atoms): 3,378 s on 16 vCPUs (AMD EPYC).", "search for a reaction's path, with the learned potential OrbMol-v2 (21 atoms): 723 s on 16 vCPUs (AMD EPYC).", "ωB97X-D3(BJ) single points along a path, in PySCF (21 atoms): 998 s on 16 vCPUs (AMD EPYC).", "ωB97X-D3(BJ) relaxation of a complex, its vibrations, and single points in four functionals, in PySCF (21 atoms): 4,477 s on 16 vCPUs (AMD EPYC)."]}